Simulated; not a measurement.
{"formula": "Sc6Ag2CO", "space_group": "Fm-3m", "property": "plasma frequency and Fermi velocity", "method": {"name": "r²SCAN", "program": "The DFT code and BoltzTraP2 26.3.1", "known_error": "In our tests on 28 metals, its plasma frequencies missed the measured ones by 13% in the median and were mostly too high, most of all in the magnets Fe and FeSn, at 1.7 and 2.6 times the measured."}, "notes": ["BoltzTraP2 interpolated the bands from 120 irreducible k-points. The sums over the Fermi surface are at 300 K, without spin–orbit coupling. The plasma frequency is Drude's, unscreened. All electrons are taken to have one mean free path λ, which isn't calculated. Correlations that make electrons heavier are left out.", "These are the figures of the magnetic order that is given, and can change much with that order."], "caution": "The crystal's structure or ground state is in some doubt; see the notes after the results.", "values": {"plasma_frequency_eV": 2.18, "rms_fermi_velocity_1e5_m_per_s": 2.21, "resistivity_times_mean_free_path_1e-16_ohm_m2": 24.5, "spin_polarisation_of_current_percent": -36}, "structure": {"cell": {"a": 8.91}, "sites": [["Sc", "24e", 0.2481, 0, 0], ["Ag", "8c", 0.25, 0.25, 0.25], ["C", "4a", 0, 0, 0], ["O", "4b", 0.5, 0.5, 0.5]], "relaxed_in": "r²SCAN", "starting_structure": "a guess, made by putting other elements into another crystal's structure, and relaxing or resizing it with learned potentials"}, "ground_state": {"method": "r²SCAN", "program": "dft", "energy_above_hull_meV_per_atom": 10, "magnetic_order": "ferromagnetic"}, "notes_on_the_results": {"notes": ["The mean plasma frequency is 1.23 eV for the majority spin and 1.80 eV for the minority spin, which add in squares. In these sums the two spins have 0.14 and 0.51 states per eV and atom, with root-mean-square velocities of 2.68 and 2.06 × 10⁵ m/s. With one relaxation time, the current's spin polarisation is 36%, in favour of the minority spin.", "The remaining notes are on the crystal's structure and ground state.", "DFT often gives a metal weak moments that the real one lacks, so this one's may not be real."]}, "run_times": {"this_property": ["r²SCAN single point with band energies (10 atoms, 8×8×8 k-mesh, bands at 22 k-points, spin-polarised): 22 s on 4 vCPUs (AMD EPYC).", "r²SCAN single point with band energies, 4 runs (10 atoms, 8×8×8 k-mesh, spin-polarised): from 8 s (bands at 56 k-points) to 29 s (bands at 320 k-points) on 16 vCPUs (AMD EPYC), summing to 80 s.", "BoltzTraP2, band interpolation and Boltzmann transport, 3 runs (10 atoms, 16 bands): from 8 s (56 irreducible k-points) to 9 s (120 irreducible k-points) on 4 vCPUs (AMD EPYC), summing to 26 s.", "Together these used 25 vCPU-minutes."]}}